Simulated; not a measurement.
{"series": "Pairs of C on a site of N with a defect on a site of Al in wurtzite AlN, at the charge -2", "what_changes": "the partner", "about": "These values are gathered from the members' own records, and the series may have further members that aren't given here. A pair of members is compared in the methods that have both. The methods disagree on it if two put it in opposite orders, each by more than any stated margin, and it's otherwise too close to tell if one is within that margin. Signs are counted likewise. A percentage is null where the mean size is within the margin. Agreement between methods doesn't show that they're right.", "quantities": [{"quantity": "the relaxation volume with the Fermi level tied to the valence band's edge, in Å³", "methods_and_checks": ["Plane-wave PAW DFT, from supercells' stresses, with each method on its own lattice. Against measurements, and as a share of their mean size, HSE06 missed the volumes of 12 dopants in Si, Ge, GaAs and diamond by 20% on average, the pressure shifts of 16 levels in Si, Ge, GaAs and InP by 19%, and the traceless dipoles of 6 defects in Si and diamond by 26%, with every clear sign right. Most of those levels' shifts are largely the band's own. No other host was checked, and so no oxide or nitride."], "members": [{"member": "Be on a site of Al", "note": "In the search this pair lay above its separated parts at every Fermi level, so it isn't bound, and would last only while they can't move.", "HSE06": 1.0, "DD-r²SCAN": 1.3, "r²SCAN": 0.9}, {"member": "Ca on a site of Al", "note": "In the search this pair lay above its separated parts at every Fermi level, so it isn't bound, and would last only while they can't move.", "HSE06": 17.1, "DD-r²SCAN": 17.1, "r²SCAN": 16.9}, {"member": "Ge on a site of Al", "HSE06": 12.4, "DD-r²SCAN": 12.3, "r²SCAN": 12.4}, {"member": "Li on a site of Al", "HSE06": 7.7, "DD-r²SCAN": 7.7, "r²SCAN": 7.5}, {"member": "Mg on a site of Al", "note": "In the search this pair lay above its separated parts at every Fermi level, so it isn't bound, and would last only while they can't move.", "HSE06": 9.7, "DD-r²SCAN": 9.6, "r²SCAN": 9.5}, {"member": "Zn on a site of Al", "note": "In the search this pair lay above its separated parts at every Fermi level, so it isn't bound, and would last only while they can't move.", "HSE06": 8.9, "DD-r²SCAN": 8.8, "r²SCAN": 8.5}, {"member": "a vacancy of Al", "HSE06": 6.4, "DD-r²SCAN": 6.5, "r²SCAN": 6.1}], "agreement": {"margin": 0.7, "all methods": {"on_each_member's_sign": {"agree": 7, "disagree": 0}, "on_each_pair's_order": {"agree": 21, "disagree": 0}}, "DD-r²SCAN against HSE06": {"on_each_member's_sign": {"agree": 7, "disagree": 0}, "on_each_pair's_order": {"agree": 21, "disagree": 0}, "mean_difference": 0.0143, "mean_absolute_difference_as_percent_of_the_mean_size": 1.1, "mean_absolute_difference_in_changes_between_members_as_percent_of_their_mean_size": 2.7}, "r²SCAN against HSE06": {"on_each_member's_sign": {"agree": 7, "disagree": 0}, "on_each_pair's_order": {"agree": 21, "disagree": 0}, "mean_difference": -0.2, "mean_absolute_difference_as_percent_of_the_mean_size": 2.2, "mean_absolute_difference_in_changes_between_members_as_percent_of_their_mean_size": 2.6}}}]}